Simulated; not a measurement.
{"material": "Fm-3m TiC(100) on Pnma Cs₂S(001)", "family": "metals on semiconductors and insulators", "design": {"substrate": "Cs2S", "film": "TiC", "fit": 1}, "method": "One abrupt interface between two stoichiometric slabs in vacuum, at 0 K, with the film strained to the substrate. Indices are on the axes of each space group's standard setting. Each crystal was relaxed beforehand in r²SCAN+rVV10 in VASP. The learned potential PET-MAD ranked its faces and endings, and with D3 chose the arrangement, and but for magnetic metals and some other magnets set the film's thinning and inner displacements and each slab's far face, which DFT holds as they are. r²SCAN+rVV10 in our DFT code (PAW, 480 eV, dipole correction) relaxed up to 6 Å on each side of the interface, and the same atoms of each slab alone, for up to three pairs of endings. The values are those of the pair with the highest work of separation less the cost of its two cuts, which is the potential's less what the bare slabs gain in DFT. Band edges are those of the unstrained bulk crystals in HSE06, plus any spin–orbit shift from r²SCAN in VASP, lined up by the atoms' potentials in each slab's middle, and followed to the interface along any field there.", "check_against_measurements": {"summary": "The barriers were compared with published measurements on 249 pairs, whatever face was measured and with a pair's two barriers related by its measured gap, and were 0.45 eV off for electrons and 0.53 for holes (root mean square), with the largest misses on wide gaps. Their differences between two substrates under one metal beat predicting none, though for electrons only narrowly without the gaps of over 5 eV, but those between two metals on one substrate didn't: they were 0.44 eV off against 0.38, though 70% of those measured at 0.2 eV or more had the right sign. The works were compared with those of 62 pairs, mostly from liquid drops on ceramics or glass and then raised by 28% (the median by which the solid metals' calculated surface energies exceed their liquids' measured surface tensions), and were 0.76 J/m² too high on average, most of all on nitrides, SiC and diamond, and their differences were worse than predicting none (1.04 against 0.54 J/m²). The dipole is unchecked. Where two metals' barriers were calculated to differ by 0.65 eV or more, the measured difference was typically a third of that, so a ranking of metals is the calculation's, and may not hold in real contacts. The 25 electron barriers that were calculated at 0.6 eV or less, with 1.5 eV or more for holes, were 0.5 eV too low on average. About a fifth of the library was added after this comparison: most of its magnets, ordered alloys and semimetals, every crystal of over 24 atoms, and those with Pr, Nd or a noble gas. Eleven electron barriers with those metals, seven of them Cr's, were then 0.77 eV off, or 0.43 without Cr on BN, which was 2.2 eV too low. Three more were stopped unfinished.", "properties": {"electron barrier": {"bar": "missed, with an error in a change of substrate of 0.63 eV, against a bar of 0.40 and 1.31 for predicting no change", "least_change_taken_as_resolved": "0.65 eV"}, "hole barrier": {"bar": "missed, with an error in a change of substrate of 0.80 eV, against a bar of 0.40 and 1.71 for predicting no change", "least_change_taken_as_resolved": "0.8 eV"}}, "failed": {"a barrier's change between two metals on one substrate": "an error of 0.44 eV, against a bar of 0.40 and 0.38 for predicting no change", "work of separation": "an error in a change of 1.04 J/m², against a bar of 0.45 and 0.54 for predicting no change"}}, "warnings": ["Nothing tests how far the two crystals would react in time, or whether this interface could be grown. Other faces, endings or oxygen contents can give very different values."], "caution": "Some of these results are doubtful; see the notes after them.", "substrate": {"formula": "Cs2S", "space_group": "Pnma", "lattice_lengths_A": [8.469, 5.354, 10.415], "face": "(001)", "cells_in_the_ending": 1, "outer_planes_before_relaxing": "Cs, S at 0.7 Å, Cs at 1.1 Å, Cs at 2.6 Å", "on_the_relaxed_bare_face": "each element's outermost atom lies at a depth of 0.0 Å for Cs and 0.9 Å for S", "hse06_gap_eV": 3.22, "r2scan_rvv10_gap_without_spin_orbit_coupling_eV": 2.75, "spin_orbit_coupling_included": true, "bare_ionisation_energy_eV": 3.38, "bare_electron_affinity_eV": 0.17}, "film": {"formula": "TiC", "space_group": "Fm-3m", "lattice_lengths_A": [4.326, 4.326, 4.326], "face": "(100)", "cells_in_the_ending": 1, "outer_planes_before_relaxing": "TiC, TiC at 2.2 Å", "on_the_relaxed_bare_face": "each element's outermost atom lies at a depth of 0.0 Å for C and 0.1 Å for Ti", "note": "The lattice lengths are the unstrained crystal's, and the bare levels the strained film's.", "bare_work_function_eV": 4.68}, "fit": "14 cells of TiC(100) on 3 of Cs₂S(001), with [012] along [1-10], in 136.0 Å² and 240 atoms; the film is strained by +4.6% and −0.7% in the plane and −0.7% along its normal", "values": {"electron_barrier_eV": 2.37, "hole_barrier_eV": 0.85, "work_of_separation_J_per_m2": 0.44, "shortest_distance_across_A": 2.57, "interface_dipole_eV": 2.14}, "standard_errors": {}, "definitions": {"electron_barrier_eV": "The substrate's conduction edge less the Fermi level.", "hole_barrier_eV": "The Fermi level less the substrate's valence edge.", "work_of_separation_J_per_m2": "The energy to part the interface into two relaxed slabs, with the film still strained.", "shortest_distance_across_A": "The shortest distance between an atom of the substrate and one of the film.", "interface_dipole_eV": "How far joining raises the film's levels against the substrate's, from where a common vacuum level puts them."}, "search": ["the learned potential PET-MAD, with D3's dispersion, relaxed 32 placings, and has a work of separation of 0.47 J/m² for this one", "Cs₂S ends, before relaxing and in one cell of its face, in Cs, S at 0.7 Å, Cs at 1.1 Å, Cs at 2.6 Å", "TiC ends, before relaxing and in one cell of its face, in TiC, TiC at 2.2 Å"], "other_endings": [], "bonding": "shortest distance across 2.57 Å (Ti–S, the film's atom first); contacts within 1.17 times their covalent radii and 0.7 Å of both atoms' shortest: Ti–S 1.5 per nm² at 2.57–2.60 Å, Ti–Cs 7.4 per nm² at 3.19–4.15 Å, C–Cs 6.6 per nm² at 3.26–3.73 Å", "structure": {"cell_A": [[5.354, 8.469, 0.0], [-10.708, 8.469, 0.0], [0.0, 0.0, 46.08]], "symbols": "Cs S Cs Cs S Cs Cs S Cs Cs S Cs Cs S Cs Cs S Cs Cs S Cs Cs S Cs Cs S Cs Cs S Cs Cs S Cs Cs S Cs Cs S Cs Cs S Cs Cs S Cs Cs S Cs Cs S Cs Cs S Cs Cs S Cs Cs S Cs Cs S Cs Cs S Cs Cs S Cs Cs S Cs Ti C Ti C Ti C Ti C Ti C Ti C Ti C Ti C Ti C Ti C Ti C Ti C Ti C Ti C Ti C Ti C Ti C Ti C Ti C Ti C Ti C Ti C Ti C Ti C Ti C Ti C Ti C Ti C Ti C Ti C Ti C Ti C Ti C Ti C Ti C Ti C Ti C Ti C Ti C Ti C Ti C Ti C Ti C Ti C Ti C Ti C Ti C Ti C Ti C Ti C Ti C Ti C Ti C Ti C Ti C Ti C Ti C Ti C Ti C Ti C Ti C Ti C Ti C Ti C Ti C Ti C Ti C Ti C Ti C Ti C Ti C Ti C Ti C Ti C Ti C Ti C Ti C Ti C Ti C Ti C Ti C Ti C Ti C Ti C", "substrate_atoms": 72, "positions_from_the_learned_potential_A": [[-9.37, 8.8, 6.76], [-1.34, 10.55, 7.68], [-6.69, 5.47, 7.62], [-4.01, 11.54, 9.47], [-4.02, 14.95, 9.65], [-1.33, 8.66, 10.5], [-1.34, 12.92, 12.02], [-4.02, 10.65, 12.68], [-4.02, 15.68, 13.09], [-1.34, 9.72, 14.6], [-6.69, 6.29, 15.0], [-4.02, 12.48, 15.67], [-9.37, 8.25, 17.23], [-1.34, 10.52, 17.89], [-6.69, 5.49, 18.29], [-4.02, 11.45, 19.81], [-4.02, 14.89, 20.21], [-1.34, 8.69, 20.87], [-1.33, 12.82, 22.57], [-4.21, 10.66, 23.02], [-4.06, 15.66, 23.68], [-1.28, 9.88, 25.31], [-6.63, 5.78, 25.78], [-4.25, 12.59, 25.71], [1.34, 8.8, 6.76], [-6.69, 10.55, 7.68], [-6.69, 13.94, 7.62], [1.34, 3.07, 9.47], [1.34, 6.48, 9.65], [-6.69, 8.66, 10.5], [-6.69, 12.92, 12.02], [1.34, 2.18, 12.68], [1.34, 7.21, 13.09], [-6.69, 9.72, 14.6], [-6.69, 14.75, 15.0], [1.34, 4.02, 15.67], [1.34, 8.25, 17.23], [-6.69, 10.52, 17.89], [-6.69, 13.96, 18.29], [1.34, 2.98, 19.81], [1.34, 6.42, 20.21], [-6.69, 8.69, 20.87], [-6.85, 12.85, 22.63], [-9.31, 10.45, 23.1], [1.54, 7.54, 23.43], [-6.77, 9.37, 25.42], [3.88, 6.44, 25.77], [1.04, 4.55, 25.56], [-4.01, 8.8, 6.76], [-1.34, 2.08, 7.68], [-1.34, 5.47, 7.62], [1.34, 11.54, 9.47], [-4.02, 6.48, 9.65], [4.02, 8.66, 10.5], [-1.34, 4.45, 12.02], [1.34, 10.65, 12.68], [-4.02, 7.21, 13.09], [-1.34, 1.26, 14.6], [-1.34, 6.29, 15.0], [-4.02, 4.02, 15.67], [-4.02, 8.25, 17.23], [-1.34, 2.05, 17.89], [-1.34, 5.49, 18.29], [1.34, 11.45, 19.81], [-4.02, 6.42, 20.21], [4.02, 8.69, 20.87], [-1.31, 4.44, 22.13], [1.4, 10.76, 23.03], [-4.25, 7.37, 23.47], [-1.28, 1.26, 25.41], [-1.33, 6.68, 24.44], [-3.58, 4.43, 25.6], [-4.36, 6.77, 39.23], [-2.44, 7.98, 39.32], [-2.44, 7.98, 37.15], [-4.36, 6.77, 37.17], [-4.36, 6.77, 35.02], [-2.44, 7.98, 35.03], [-2.45, 7.98, 32.88], [-4.36, 6.77, 32.87], [-4.39, 6.75, 30.74], [-2.45, 7.98, 30.73], [-2.45, 7.97, 28.68], [-4.34, 6.78, 28.55], [-7.42, 7.37, 39.23], [-5.5, 8.58, 39.32], [-5.5, 8.59, 37.15], [-7.42, 7.37, 37.17], [-7.42, 7.37, 35.02], [-5.5, 8.58, 35.03], [-5.51, 8.58, 32.89], [-7.42, 7.37, 32.88], [-7.41, 7.35, 30.73], [-5.5, 8.58, 30.74], [-5.5, 8.58, 28.71], [-7.42, 7.41, 28.59], [1.0, 2.53, 39.23], [-7.8, 12.21, 39.32], [-7.8, 12.22, 37.15], [0.99, 2.53, 37.17], [1.0, 2.53, 35.02], [-7.8, 12.21, 35.03], [-7.79, 12.22, 32.88], [0.99, 2.53, 32.88], [1.0, 2.54, 30.76], [-7.8, 12.21, 30.74], [-7.8, 12.21, 28.71], [0.99, 2.54, 28.56], [-2.06, 3.14, 39.23], [-0.15, 4.35, 39.32], [-0.15, 4.35, 37.15], [-2.06, 3.14, 37.17], [-2.06, 3.14, 35.02], [-0.15, 4.35, 35.03], [-0.15, 4.35, 32.89], [-2.07, 3.14, 32.87], [-2.07, 3.13, 30.76], [-0.16, 4.34, 30.75], [-0.16, 4.35, 28.74], [-2.07, 3.14, 28.56], [0.23, 12.21, 39.23], [-3.21, 4.95, 39.32], [-3.21, 4.96, 37.15], [0.23, 12.21, 37.17], [0.23, 12.21, 35.02], [-3.21, 4.95, 35.03], [-3.22, 4.95, 32.89], [0.23, 12.21, 32.87], [0.21, 12.24, 30.72], [-3.22, 4.95, 30.74], [-3.2, 4.97, 28.72], [0.22, 12.21, 28.54], [-2.83, 12.82, 39.23], [-6.27, 5.56, 39.32], [-6.27, 5.56, 37.15], [-2.83, 12.82, 37.17], [-2.83, 12.82, 35.02], [-6.27, 5.56, 35.03], [-6.27, 5.56, 32.88], [-2.83, 12.82, 32.87], [-2.8, 12.85, 30.74], [-6.27, 5.56, 30.7], [-6.3, 5.57, 28.4], [-2.85, 12.81, 28.59], [-5.12, 16.45, 39.23], [-8.56, 9.19, 39.32], [-8.56, 9.19, 37.15], [-5.12, 16.45, 37.17], [-5.12, 16.45, 35.02], [-8.56, 9.19, 35.03], [-8.57, 9.19, 32.88], [-5.13, 16.45, 32.87], [-5.15, 16.43, 30.74], [-8.57, 9.19, 30.75], [-8.58, 9.18, 28.72], [-5.11, 16.46, 28.56], [2.53, 8.58, 39.23], [-0.91, 1.32, 39.32], [-0.91, 1.33, 37.15], [2.52, 8.58, 37.17], [2.53, 8.58, 35.02], [-0.91, 1.32, 35.03], [-0.92, 1.32, 32.89], [2.53, 8.58, 32.87], [2.54, 8.55, 30.72], [-0.92, 1.32, 30.74], [-0.91, 1.33, 28.72], [2.53, 8.59, 28.54], [-0.53, 9.19, 39.23], [1.38, 10.4, 39.32], [1.38, 10.4, 37.15], [-0.53, 9.19, 37.17], [-0.53, 9.19, 35.02], [1.38, 10.4, 35.03], [1.38, 10.4, 32.88], [-0.53, 9.19, 32.87], [-0.53, 9.19, 30.75], [1.38, 10.4, 30.73], [1.38, 10.4, 28.7], [-0.54, 9.18, 28.56], [-3.59, 9.79, 39.23], [-1.68, 11.0, 39.32], [-1.68, 11.01, 37.15], [-3.59, 9.79, 37.17], [-3.59, 9.79, 35.02], [-1.68, 11.0, 35.03], [-1.67, 11.01, 32.88], [-3.59, 9.79, 32.87], [-3.59, 9.79, 30.76], [-1.68, 11.01, 30.73], [-1.69, 11.01, 28.71], [-3.59, 9.8, 28.55], [-5.89, 13.42, 39.23], [-3.97, 14.63, 39.32], [-3.97, 14.63, 37.15], [-5.89, 13.42, 37.17], [-5.89, 13.42, 35.02], [-3.97, 14.63, 35.03], [-3.97, 14.64, 32.88], [-5.89, 13.42, 32.88], [-5.9, 13.46, 30.73], [-3.98, 14.64, 30.73], [-3.98, 14.65, 28.69], [-5.87, 13.4, 28.61], [1.76, 5.56, 39.23], [3.67, 6.77, 39.32], [3.68, 6.77, 37.15], [1.76, 5.56, 37.17], [1.76, 5.56, 35.02], [3.68, 6.77, 35.03], [3.67, 6.77, 32.88], [1.76, 5.56, 32.87], [1.8, 5.59, 30.74], [3.67, 6.77, 30.7], [3.68, 6.75, 28.38], [1.75, 5.55, 28.57], [-1.3, 6.16, 39.23], [0.61, 7.37, 39.32], [0.62, 7.38, 37.15], [-1.3, 6.16, 37.17], [-1.3, 6.16, 35.02], [0.62, 7.37, 35.03], [0.62, 7.38, 32.88], [-1.3, 6.16, 32.88], [-1.3, 6.17, 30.76], [0.62, 7.37, 30.72], [0.6, 7.37, 28.68], [-1.3, 6.15, 28.59], [-6.65, 10.4, 39.23], [-4.74, 11.61, 39.32], [-4.74, 11.61, 37.15], [-6.65, 10.4, 37.17], [-6.65, 10.4, 35.02], [-4.74, 11.61, 35.03], [-4.74, 11.62, 32.89], [-6.65, 10.4, 32.88], [-6.65, 10.4, 30.77], [-4.75, 11.6, 30.76], [-4.75, 11.61, 28.75], [-6.65, 10.4, 28.56]], "relaxed_positions_A": [[-9.37, 8.8, 6.76], [-1.34, 10.55, 7.68], [-6.69, 5.47, 7.62], [-4.01, 11.54, 9.47], [-4.02, 14.95, 9.65], [-1.33, 8.66, 10.5], [-1.34, 12.92, 12.02], [-4.02, 10.65, 12.68], [-4.02, 15.68, 13.09], [-1.34, 9.72, 14.6], [-6.69, 6.29, 15.0], [-4.02, 12.48, 15.67], [-9.37, 8.25, 17.23], [-1.34, 10.52, 17.89], [-6.69, 5.49, 18.29], [-4.02, 11.45, 19.81], [-4.02, 14.89, 20.21], [-1.34, 8.69, 20.87], [-1.32, 12.84, 22.48], [-4.19, 10.65, 23.03], [-4.05, 15.65, 23.58], [-1.29, 9.94, 25.23], [-6.64, 5.78, 25.82], [-4.28, 12.62, 25.66], [1.34, 8.8, 6.76], [-6.69, 10.55, 7.68], [-6.69, 13.94, 7.62], [1.34, 3.07, 9.47], [1.34, 6.48, 9.65], [-6.69, 8.66, 10.5], [-6.69, 12.92, 12.02], [1.34, 2.18, 12.68], [1.34, 7.21, 13.09], [-6.69, 9.72, 14.6], [-6.69, 14.75, 15.0], [1.34, 4.02, 15.67], [1.34, 8.25, 17.23], [-6.69, 10.52, 17.89], [-6.69, 13.96, 18.29], [1.34, 2.98, 19.81], [1.34, 6.42, 20.21], [-6.69, 8.69, 20.87], [-6.82, 12.85, 22.49], [-9.3, 10.45, 23.1], [1.56, 7.53, 23.43], [-6.79, 9.41, 25.34], [3.88, 6.45, 25.83], [1.07, 4.52, 25.5], [-4.01, 8.8, 6.76], [-1.34, 2.08, 7.68], [-1.34, 5.47, 7.62], [1.34, 11.54, 9.47], [-4.02, 6.48, 9.65], [4.02, 8.66, 10.5], [-1.34, 4.45, 12.02], [1.34, 10.65, 12.68], [-4.02, 7.21, 13.09], [-1.34, 1.26, 14.6], [-1.34, 6.29, 15.0], [-4.02, 4.02, 15.67], [-4.02, 8.25, 17.23], [-1.34, 2.05, 17.89], [-1.34, 5.49, 18.29], [1.34, 11.45, 19.81], [-4.02, 6.42, 20.21], [4.02, 8.69, 20.87], [-1.32, 4.5, 22.11], [1.42, 10.77, 23.06], [-4.23, 7.36, 23.47], [-1.29, 1.29, 25.34], [-1.3, 6.7, 24.54], [-3.56, 4.45, 25.6], [-4.36, 6.77, 39.24], [-2.45, 7.98, 39.33], [-2.45, 7.98, 37.16], [-4.37, 6.77, 37.18], [-4.36, 6.77, 35.03], [-2.45, 7.98, 35.04], [-2.46, 7.98, 32.89], [-4.36, 6.77, 32.88], [-4.39, 6.76, 30.75], [-2.45, 7.98, 30.74], [-2.46, 7.97, 28.68], [-4.33, 6.78, 28.56], [-7.42, 7.38, 39.24], [-5.51, 8.58, 39.33], [-5.51, 8.59, 37.16], [-7.43, 7.37, 37.18], [-7.42, 7.38, 35.03], [-5.51, 8.59, 35.04], [-5.51, 8.58, 32.9], [-7.42, 7.38, 32.88], [-7.41, 7.35, 30.75], [-5.51, 8.58, 30.73], [-5.5, 8.59, 28.71], [-7.43, 7.42, 28.59], [0.99, 2.54, 39.24], [-7.81, 12.21, 39.33], [-7.8, 12.22, 37.16], [0.99, 2.53, 37.18], [0.99, 2.54, 35.03], [-7.8, 12.21, 35.04], [-7.8, 12.22, 32.9], [0.99, 2.54, 32.88], [0.99, 2.53, 30.78], [-7.8, 12.22, 30.74], [-7.8, 12.2, 28.71], [0.99, 2.54, 28.57], [-2.07, 3.14, 39.24], [-0.16, 4.35, 39.33], [-0.15, 4.35, 37.16], [-2.07, 3.14, 37.18], [-2.07, 3.14, 35.03], [-0.16, 4.35, 35.04], [-0.15, 4.36, 32.9], [-2.07, 3.14, 32.88], [-2.07, 3.14, 30.78], [-0.16, 4.35, 30.75], [-0.16, 4.36, 28.74], [-2.06, 3.14, 28.56], [0.23, 12.22, 39.24], [-3.22, 4.95, 39.33], [-3.21, 4.96, 37.16], [0.22, 12.21, 37.18], [0.23, 12.22, 35.03], [-3.21, 4.96, 35.04], [-3.22, 4.96, 32.9], [0.22, 12.22, 32.88], [0.21, 12.24, 30.74], [-3.23, 4.95, 30.75], [-3.21, 4.96, 28.73], [0.23, 12.2, 28.55], [-2.83, 12.82, 39.24], [-6.28, 5.56, 39.33], [-6.27, 5.56, 37.16], [-2.84, 12.82, 37.18], [-2.83, 12.82, 35.03], [-6.27, 5.56, 35.04], [-6.28, 5.56, 32.88], [-2.83, 12.82, 32.88], [-2.81, 12.84, 30.76], [-6.28, 5.56, 30.72], [-6.31, 5.57, 28.39], [-2.86, 12.8, 28.59], [-5.13, 16.45, 39.24], [-8.57, 9.19, 39.33], [-8.57, 9.19, 37.16], [-5.13, 16.45, 37.18], [-5.13, 16.45, 35.03], [-8.57, 9.19, 35.04], [-8.57, 9.18, 32.89], [-5.13, 16.45, 32.88], [-5.15, 16.43, 30.76], [-8.57, 9.2, 30.75], [-8.58, 9.19, 28.72], [-5.1, 16.48, 28.56], [2.52, 8.59, 39.24], [-0.92, 1.33, 39.33], [-0.92, 1.33, 37.16], [2.52, 8.58, 37.18], [2.52, 8.59, 35.03], [-0.92, 1.33, 35.04], [-0.93, 1.32, 32.9], [2.52, 8.58, 32.88], [2.53, 8.56, 30.74], [-0.93, 1.32, 30.74], [-0.92, 1.33, 28.72], [2.52, 8.6, 28.54], [-0.54, 9.19, 39.24], [1.37, 10.4, 39.33], [1.37, 10.4, 37.16], [-0.54, 9.19, 37.18], [-0.54, 9.19, 35.03], [1.37, 10.4, 35.04], [1.37, 10.4, 32.89], [-0.53, 9.19, 32.88], [-0.54, 9.19, 30.77], [1.37, 10.4, 30.74], [1.37, 10.4, 28.71], [-0.54, 9.19, 28.57], [-3.6, 9.8, 39.24], [-1.69, 11.0, 39.33], [-1.68, 11.01, 37.16], [-3.6, 9.79, 37.18], [-3.6, 9.8, 35.03], [-1.68, 11.0, 35.04], [-1.68, 11.01, 32.9], [-3.59, 9.79, 32.88], [-3.6, 9.79, 30.78], [-1.68, 11.01, 30.74], [-1.69, 11.0, 28.71], [-3.59, 9.8, 28.57], [-5.89, 13.43, 39.24], [-3.98, 14.63, 39.33], [-3.98, 14.64, 37.16], [-5.9, 13.42, 37.18], [-5.89, 13.43, 35.03], [-3.98, 14.63, 35.04], [-3.98, 14.63, 32.9], [-5.89, 13.43, 32.88], [-5.91, 13.45, 30.75], [-3.98, 14.64, 30.73], [-3.98, 14.65, 28.7], [-5.86, 13.4, 28.6], [1.75, 5.56, 39.24], [3.67, 6.77, 39.33], [3.67, 6.77, 37.16], [1.75, 5.56, 37.18], [1.76, 5.56, 35.03], [3.67, 6.77, 35.04], [3.67, 6.77, 32.88], [1.76, 5.56, 32.88], [1.78, 5.58, 30.75], [3.67, 6.77, 30.72], [3.68, 6.75, 28.38], [1.73, 5.54, 28.57], [-1.3, 6.17, 39.24], [0.61, 7.37, 39.33], [0.61, 7.38, 37.16], [-1.31, 6.16, 37.18], [-1.3, 6.17, 35.03], [0.61, 7.38, 35.04], [0.61, 7.38, 32.89], [-1.3, 6.17, 32.88], [-1.3, 6.17, 30.78], [0.62, 7.38, 30.72], [0.59, 7.37, 28.67], [-1.3, 6.16, 28.61], [-6.66, 10.4, 39.24], [-4.75, 11.61, 39.33], [-4.74, 11.61, 37.16], [-6.66, 10.4, 37.18], [-6.66, 10.4, 35.03], [-4.74, 11.61, 35.04], [-4.74, 11.62, 32.89], [-6.66, 10.4, 32.88], [-6.66, 10.4, 30.79], [-4.75, 11.6, 30.76], [-4.74, 11.61, 28.75], [-6.65, 10.41, 28.57]], "largest_force_eV_per_A": 0.031}, "notes_on_the_results": {"known_limit": "Against measurements of liquid metals on crystals with a gap, this method's works of separation did worse than predicting no change. They are those of ideal, clean faces, and can be many times the measured ones, above all on diamond, SiC and nitrides. "}, "run_times": ["structure search with the learned potential PET-MAD and D3 (240 atoms): 304 s on 16 vCPUs (AMD EPYC).", "r²SCAN+rVV10 potentials and edges of a bulk crystal in our DFT code (12 atoms): 11 s on 16 vCPUs (AMD EPYC).", "HSE06 band edges of a bulk crystal in our DFT code (12 atoms): 7 s on 16 vCPUs (AMD EPYC).", "r²SCAN+rVV10 relaxation of a slab in our DFT code, 3 runs (72 to 240 atoms): 76 to 897 s each on 16 vCPUs (Intel Xeon).", "r²SCAN+rVV10 single point of a slab in our DFT code (240 atoms): 495 s on 60 vCPUs (Intel Xeon).", "r²SCAN+rVV10 single point of a slab in our DFT code, 2 runs (72 to 168 atoms): 243 to 365 s each on 16 vCPUs (Intel Xeon)."]}